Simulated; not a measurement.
{"formula": "Mn4Sb3", "space_group": "C2/m", "property": "orbital make-up of the electronic states", "method": {"name": "r²SCAN, with Löwdin's projections of the states", "program": "our DFT code", "known_error": "In our tests on 61 crystals, our DFT code and VASP agreed within 0.05 eV on a centre and 1 point on a share nine times in ten, but another choice of orbitals often changes a share by 10 to 60% of itself, and typically moves a centre by 0.1 eV, or by 0.3 for an early metal's d and 0.7 for a metal's p."}, "notes": ["Our DFT code projects the states on free atoms' orbitals, made orthogonal by Löwdin's method, and our own script averages over energy, so counts and shares are approximate.", "A shell's centre is the mean energy of the middle 80% of its filled states, over all its element's atoms, and its marks are the means around their 10% and 90% points. Its count includes its share of the bonds, so a formally empty shell has one too.", "Energies are from the Fermi level, and states are counted down to −12 eV, or −17 for Sb 5s and Sb 5p. A shell may have gaps between its marks, so its centre is a mean and needn't be a level. Weight in a distant band can pull a mark far out, and the centre too.", "Densities of states are of both spins, and are converged to about 5%, except beside narrow peaks and in dips. Those at the Fermi level are averaged over about 0.1 eV, so beside a steep edge they take in its tail.", "The rest of the states lies in shells that aren't named, such as most elements' outer s, or in no orbital, as between the atoms. Most metals' empty p shells aren't projected on, so their neighbours' counts and shares take in part of that weight.", "These states are calculated without spin–orbit coupling, which would split Sb 5p.", "The remaining notes are on the crystal's structure and ground state.", "r²SCAN can give a metal moments that are too large, or that the real one lacks, and can choose the wrong order.", "r²SCAN's large moments on Mn made several metals' volumes over 5% too large in our tests."], "caution": "The crystal's structure or ground state is in some doubt; see the notes after the results.", "values": {"filled_shells": {"Mn 3d": {"electrons_per_atom": 5.6, "centre_eV": -3.34, "lower_mark_eV": -4.6, "upper_mark_eV": -1.4}, "Sb 5s": {"electrons_per_atom": 1.8, "centre_eV": -9.74, "lower_mark_eV": -11.0, "upper_mark_eV": -5.2}, "Sb 5p": {"electrons_per_atom": 4.0, "centre_eV": -3.21, "lower_mark_eV": -5.5, "upper_mark_eV": -0.9}}, "states_at_the_fermi_level_per_eV_per_atom": 0.4, "mean_states_per_eV_per_atom_in_ranges_from_the_fermi_level": {"−1.5 to 0 eV": 0.51, "−0.3 to 0 eV": 0.47, "0 to 0.3 eV": 0.35, "0 to 1.5 eV": 0.67}, "shares_at_the_fermi_level_percent": {"Mn 3d": 50, "Sb 5p": 35, "Sb 5s": 2, "the rest": 13}, "states_at_the_fermi_level_per_eV_per_atom_of_its_element": {"Mn 3d": 0.35, "Sb 5s": 0.02, "Sb 5p": 0.33}}, "structure": {"cell": {"a": 14.023, "b": 4.031, "c": 10.669, "beta": 105.49}, "sites": [["Mn", "2a", 0, 0, 0], ["Mn", "2c", 0, 0, 0.5], ["Mn", "4i", 0.2168, 0, 0.1507], ["Mn", "4i", 0.3574, 0, 0.5401], ["Mn", "4i", 0.4279, 0, 0.297], ["Sb", "4i", 0.0607, 0, 0.276], ["Sb", "4i", 0.2021, 0, 0.6559], ["Sb", "4i", 0.3698, 0, 0.0277]], "relaxed_in": "r²SCAN", "starting_structure": "a guess, made by putting other elements into another crystal's structure, and relaxing or resizing it with learned potentials"}, "ground_state": {"method": "r²SCAN", "program": "our DFT code", "energy_above_hull_meV_per_atom": 36, "magnetic_order": "ferrimagnetic"}, "notes_on_the_results": {"notes": ["Within 1.5 eV of the Fermi level the density of states, per eV and atom and averaged over about 0.1 eV, is highest (1.23) at the upper end of that range. Within 1.5 eV of the Fermi level it is lowest (0.35) at +0.15 eV.", "The remaining notes are on the crystal's structure and ground state.", "In its magnetic order, a distortion shifts atoms by up to 0.06 Å, which is averaged out in the structure that is given."]}, "run_times": {"this_property": ["Our DFT code, r²SCAN single point with density of states (14 atoms, 324 k-points, 2,023-point k-mesh for the density of states, spin-polarised): 12 min on 16 vCPUs (Intel Xeon)."]}}